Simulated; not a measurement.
{"property": "how strain changes a point defect's energies", "host": "bixbyite Y2O3", "formula": "Y2O3", "defect": "Ge on a site of Y paired with a vacancy of Y", "symbol": "Ge_Y–v_Y", "method": "Plane-wave PAW DFT, in a supercell of 160 sites with one k-point away from Γ, Gaussian smearing of 0.01 eV and no symmetry, at 0 K and without vibrations, dispersion or spin–orbit coupling. Each charge starts from its own lowest site, structure and spin, which a search of many sites, rebonded shapes and random moves had found in r²SCAN and HSE06, without strain and with an older build. HSE06 relaxed the atoms to 0.005 eV/Å without strain, and to 0.01 at each strain of the series. DD-r²SCAN and r²SCAN each moved the atoms again, without strain. Each method has its own lattice and elastic constants, and its cutoff's middle is 510 eV in HSE06, 570 eV in DD-r²SCAN and 570 eV in r²SCAN. DD-r²SCAN is a dielectric-dependent global hybrid on r²SCAN, whose 26.7% of exact exchange is the inverse of r²SCAN's optical permittivity. Each relaxed cell was searched for lower electronic states. A strained one starts from the unstrained structure and magnetic order, so another form may come lower under strain. Dipoles come from the stress less the perfect supercell's, averaged over the defect's own symmetry. Charged formation energies have Kumagai and Oba's correction, with r²SCAN's static permittivity and its slope in the strain. Their dipoles take the band edge's own slope, in place of the program's estimated offset.", "known_error": "Against measurements, and as a share of their mean size, HSE06 missed the volumes of 12 dopants in Si, Ge, GaAs and diamond by 20% on average, the pressure shifts of 16 levels in Si, Ge, GaAs and InP by 19%, and the traceless dipoles of 6 defects in Si and diamond by 26%, with every clear sign right. Most of those levels' shifts are largely the band's own. No other host was checked, and so no oxide or nitride.", "definitions": "Strain and stress are positive in tension. The conventional cell's a lies along x and its b in the plane of x and y, and tensors are listed as xx, yy, zz, yz, xz and xy. The elastic dipole is minus the formation energy's slope in the strain, with the atoms' chemical potentials fixed. The relaxation volume is that energy's slope in the pressure, where 1 Å³ is 6.24 meV/GPa. It's the crystal's change of volume at a fixed number of sites. An atom's listed neighbours are only its nearest, and may leave out bonds that are over about a tenth longer. So these volumes and the series leave out the new site that a vacancy's atom may take elsewhere, which its formation volume and enthalpy would include. A charged defect's values depend on where its electrons go, and have the Fermi level tied to the valence band's top unless they name the conduction band. Where a strain splits either edge, dipoles and slopes take its mean, while the series takes the highest valence state and the lowest conduction one. Under biaxial strain the crystal is a film on the named plane with a free face, and under uniaxial stress a bar along the named direction with free sides, both by linear elasticity. Slopes are for the printed orientation under each equivalent plane or direction. The series takes at each sign the one that lowers the energy most, as if the defect could turn. The values hold only for the printed form and its copies under the host's symmetry. Any form on an unlike site or along an unlike bond wasn't strained, though it can lie close in energy and have slopes of the other sign.", "notes": ["By the search it can also take the charge -4, +1 and +2, at which it wasn't strained."], "host_crystal": {"space_group": "Ia-3", "a_b_c_Å": {"HSE06": [10.587, 10.587, 10.587], "DD-r²SCAN": [10.566, 10.566, 10.566], "r²SCAN": [10.609, 10.609, 10.609]}, "volume_per_atom_Å3": {"HSE06": 14.83, "DD-r²SCAN": 14.75, "r²SCAN": 14.93}, "bulk_modulus_GPa": {"HSE06": 149, "DD-r²SCAN": 156, "r²SCAN": 149}, "elastic_constants_in_HSE06_GPa": {"C11": 226, "C12": 110, "C44": 76}, "band_gap_eV": {"HSE06": 5.69, "DD-r²SCAN": 6.87, "r²SCAN": 4.67}, "gap_under_pressure_meV_per_GPa": {"HSE06": 28.9, "DD-r²SCAN": 29.2, "r²SCAN": 27.2}, "dipole_to_add_per_unit_charge_for_the_conduction_band_in_HSE06_eV": [4.3, 4.3, 4.3, 0.0, 0.0, 0.0]}, "states": [{"charge": -2, "net_spin_μB": 0, "structure_in_HSE06": {"point_group_within_0.1_Å": "1", "in_words": "One Ge has 4 O at 1.75 to 1.81 Å, and lies 0.51 Å from a site of Y, which in the perfect crystal has 6 neighbours at a mean 2.28 Å. A site of Y, which in the perfect crystal has 6 neighbours at a mean 2.28 Å, is empty, with 6 O at 2.52 to 2.90 Å from its middle. The host's other largest moves are O by 0.76 Å, O by 0.70 Å, O by 0.49 Å and O by 0.46 Å.", "nearest_atoms_Å": ["Ge 1.34 1.15 -0.02", "O 0.71 0.31 -1.41", "O 0.24 0.75 1.33", "O 2.30 2.52 -0.69", "O 2.69 0.32 0.84", "O 0.17 -2.77 1.21", "O -2.85 0.54 -1.23", "O -3.04 -2.42 1.52", "O -2.62 -2.71 -1.71", "O -0.05 3.51 1.55"]}, "Bader_charges_and_volumes_in_HSE06": "Ge +2.45 e and 8.3 Å³; the perfect host's O -1.49 e and 16.2 Å³; the perfect host's Y +2.23 e and 12.8 Å³", "elastic_dipole_eV": {"HSE06": [6.1, 7.6, 1.1, 8.7, 0.8, -7.7], "DD-r²SCAN": [5.3, 7.1, 0.1, 9.3, 0.8, -8.0], "r²SCAN": [4.8, 6.7, 0.2, 8.7, 0.8, -7.4]}, "relaxation_volume_Å3": {"HSE06": 5.3, "DD-r²SCAN": 4.3, "r²SCAN": 4.2}, "relaxation_volume_with_the_Fermi_level_at_the_conduction_band_Å3": {"HSE06": -4.0, "DD-r²SCAN": -5.1, "r²SCAN": -4.5}, "slopes_of_the_formation_energy": {"meV_per_%_of_biaxial_strain": {"(0 0 1)": {"HSE06": -126, "DD-r²SCAN": -123, "r²SCAN": -113}, "(0 1 0)": {"HSE06": 2, "DD-r²SCAN": 17, "r²SCAN": 17}, "(1 0 0)": {"HSE06": -28, "DD-r²SCAN": -19, "r²SCAN": -20}}, "meV_per_%_of_strain_under_uniaxial_stress": {"[1 1 0]": {"HSE06": 42, "DD-r²SCAN": 45, "r²SCAN": 43}, "[1 -1 0]": {"HSE06": -142, "DD-r²SCAN": -145, "r²SCAN": -134}, "[1 0 -1]": {"HSE06": 10, "DD-r²SCAN": 16, "r²SCAN": 16}, "[1 0 1]": {"HSE06": -8, "DD-r²SCAN": -2, "r²SCAN": -3}, "[0 1 -1]": {"HSE06": 93, "DD-r²SCAN": 103, "r²SCAN": 96}, "[0 1 1]": {"HSE06": -115, "DD-r²SCAN": -119, "r²SCAN": -112}}}}], "agreement_of_the_methods": "Each of the defect's volumes and slopes has 3 methods. Of the 11 that aren't close to zero, they agree on every sign, and their range is a median 21% of the largest size.", "series_in_HSE06": {"hydrostatic_pressure": {"volume_change_%": [-1.5, 0.0, 1.5], "pressure_GPa": [2.31, 0.0, -2.16], "band_gap_eV": [5.75, 5.685, 5.621], "charge_-2": {"change_in_formation_energy_meV": [60, 0, -82], "mean_distance_from_Ge_to_its_4_nearest_O_Å": [1.784, 1.787, 1.789], "mean_distance_from_an_empty_site_of_Y_to_its_neighbours_Å": [2.645, 2.676, 2.706]}}, "biaxial_strain_on_(0 0 1)_unless_another_is_named": {"strain_%": [-2.0, -1.0, 0.0, 1.0, 2.0], "stress_GPa": [-4.82, -2.34, 0.0, 2.22, 4.31], "volume_change_per_unit_strain": 1.02, "band_gap_eV": [5.732, 5.714, 5.685, 5.617, 5.537], "rise_of_the_valence_top_beyond_its_mean_slope_meV": [33, 13, 0, 23, 56], "charge_-2": {"plane": ["(0 1 0)", "(0 1 0)", null, "(0 0 1)", "(0 0 1)"], "change_in_formation_energy_meV": [-172, -55, 0, -188, -431], "mean_distance_from_Ge_to_its_4_nearest_O_Å": [1.781, 1.784, 1.787, 1.786, 1.786], "mean_distance_from_an_empty_site_of_Y_to_its_neighbours_Å": [2.637, 2.656, 2.676, 2.702, 2.729]}}, "uniaxial_stress_along_[1 1 0]_unless_another_is_named": {"strain_%": [-1.0, 0.0, 1.0], "stress_GPa": [-1.86, 0.0, 1.8], "volume_change_per_unit_strain": 0.41, "band_gap_eV": [5.696, 5.685, 5.658], "rise_of_the_valence_top_beyond_its_mean_slope_meV": [5, 0, 8], "charge_-2": {"direction": ["[0 1 -1]", null, "[1 -1 0]"], "change_in_formation_energy_meV": [-113, 0, -168], "mean_distance_from_Ge_to_its_4_nearest_O_Å": [1.785, 1.787, 1.785], "mean_distance_from_an_empty_site_of_Y_to_its_neighbours_Å": [2.67, 2.676, 2.686]}}}, "run_times": ["HSE06 relaxation and search for lower states of the perfect supercell, in the DFT code (160 atoms): 39 s on one H200.", "HSE06 relaxation and search for lower states, in the DFT code (159 atoms): 42 s on one H100.", "HSE06 relaxations and searches for lower states under strain of the perfect supercell, in the DFT code, 3 runs (160 atoms): 66 to 116 s each on one H200.", "HSE06 relaxations and searches for lower states under strain of the perfect supercell, in the DFT code, 2 runs (160 atoms): 76 to 123 s each on one H100.", "HSE06 relaxations and searches for lower states under strain, in the DFT code (159 atoms): 264 s on one H100.", "DD-r²SCAN relaxation and search for lower states of the perfect supercell, in the DFT code (160 atoms): 51 s on one H200.", "DD-r²SCAN relaxation and search for lower states, in the DFT code (159 atoms): 56 s on one H100.", "r²SCAN relaxation and search for lower states of the perfect supercell, in the DFT code (160 atoms): 117 s on 16 vCPUs (AMD EPYC).", "r²SCAN relaxation and search for lower states, in the DFT code (159 atoms): 237 s on 16 vCPUs (Intel Xeon 6975P-C)."]}